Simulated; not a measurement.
{"material": "Pm-3m ScRh₃(111) on R-3c Al₂O₃(0001)", "family": "metals on semiconductors and insulators", "design": {"substrate": "Al2O3", "film": "ScRh3", "fit": 1}, "method": "One abrupt interface between two stoichiometric slabs in vacuum, at 0 K, with the film strained to the substrate. Indices are on the axes of each space group's standard setting. Each crystal was relaxed beforehand in r²SCAN+rVV10 in VASP. The learned potential PET-MAD ranked its faces and endings, and with D3 chose the arrangement, and but for magnetic metals and some other magnets set the film's thinning and inner displacements and each slab's far face, which DFT holds as they are. r²SCAN+rVV10 in our DFT code (PAW, 480 eV, dipole correction) relaxed up to 6 Å on each side of the interface, and the same atoms of each slab alone, for up to three pairs of endings. The values are those of the pair with the highest work of separation less the cost of its two cuts, which is the potential's less what the bare slabs gain in DFT. Band edges are those of the unstrained bulk crystals in HSE06, plus any spin–orbit shift from r²SCAN in VASP, lined up by the atoms' potentials in each slab's middle, and followed to the interface along any field there.", "check_against_measurements": {"summary": "The barriers were compared with published measurements on 249 pairs, whatever face was measured and with a pair's two barriers related by its measured gap, and were 0.45 eV off for electrons and 0.53 for holes (root mean square), with the largest misses on wide gaps. Their differences between two substrates under one metal beat predicting none, though for electrons only narrowly without the gaps of over 5 eV, but those between two metals on one substrate didn't: they were 0.44 eV off against 0.38, though 70% of those measured at 0.2 eV or more had the right sign. The works were compared with those of 62 pairs, mostly from liquid drops on ceramics or glass and then raised by 28% (the median by which the solid metals' calculated surface energies exceed their liquids' measured surface tensions), and were 0.76 J/m² too high on average, most of all on nitrides, SiC and diamond, and their differences were worse than predicting none (1.04 against 0.54 J/m²). The dipole is unchecked. Where two metals' barriers were calculated to differ by 0.65 eV or more, the measured difference was typically a third of that, so a ranking of metals is the calculation's, and may not hold in real contacts. The 25 electron barriers that were calculated at 0.6 eV or less, with 1.5 eV or more for holes, were 0.5 eV too low on average. About a fifth of the library was added after this comparison: most of its magnets, ordered alloys and semimetals, every crystal of over 24 atoms, and those with Pr, Nd or a noble gas. Eleven electron barriers with those metals, seven of them Cr's, were then 0.77 eV off, or 0.43 without Cr on BN, which was 2.2 eV too low. Three more were stopped unfinished.", "properties": {"electron barrier": {"bar": "missed, with an error in a change of substrate of 0.63 eV, against a bar of 0.40 and 1.31 for predicting no change", "least_change_taken_as_resolved": "0.65 eV"}, "hole barrier": {"bar": "missed, with an error in a change of substrate of 0.80 eV, against a bar of 0.40 and 1.71 for predicting no change", "least_change_taken_as_resolved": "0.8 eV"}}, "failed": {"a barrier's change between two metals on one substrate": "an error of 0.44 eV, against a bar of 0.40 and 0.38 for predicting no change", "work of separation": "an error in a change of 1.04 J/m², against a bar of 0.45 and 0.54 for predicting no change"}}, "known_limit": "Against measurements of liquid metals on crystals with a gap, this method's works of separation did worse than predicting no change. They are those of ideal, clean faces, and can be many times the measured ones, above all on diamond, SiC and nitrides. Our DFT code often warns that a k-mesh, which is shifted off Γ, lacks the crystal's symmetry. For 107 bulk crystals with that warning, the HSE06 gaps were within 0.1 eV of VASP's. Its effect on the slabs is untested.", "warnings": ["Nothing tests whether the two crystals would react, or whether this interface could be grown. Other faces, endings or oxygen contents can give very different values."], "substrate": {"formula": "Al2O3", "space_group": "R-3c", "lattice_lengths_A": [4.749, 4.749, 12.952], "face": "(0001)", "cells_in_the_ending": 1, "outer_planes_before_relaxing": "Al, O₃ at 0.8 Å, Al at 1.7 Å, Al at 2.2 Å", "hse06_gap_eV": 8.2, "r2scan_rvv10_gap_without_spin_orbit_coupling_eV": 7.18, "spin_orbit_coupling_included": false, "bare_ionisation_energy_eV": 7.6, "bare_electron_affinity_eV": -0.6}, "film": {"formula": "ScRh3", "space_group": "Pm-3m", "lattice_lengths_A": [3.891, 3.891, 3.891], "face": "(111)", "cells_in_the_ending": 1, "outer_planes_before_relaxing": "ScRh₃, ScRh₃ at 2.2 Å", "note": "The lattice lengths are the unstrained crystal's, and the bare levels the strained film's.", "bare_work_function_eV": 4.33}, "fit": "3 cells of ScRh₃(111) on 4 of Al₂O₃(0001), with [11-2] along [1-210], in 78.1 Å² and 232 atoms; the film is strained by −0.3% and −0.3% in the plane and +0.4% along its normal", "values": {"electron_barrier_eV": 4.38, "hole_barrier_eV": 3.82, "work_of_separation_J_per_m2": 2.06, "shortest_distance_across_A": 2.29, "interface_dipole_eV": 0.55}, "standard_errors": {}, "definitions": {"electron_barrier_eV": "The substrate's conduction edge less the Fermi level.", "hole_barrier_eV": "The Fermi level less the substrate's valence edge.", "work_of_separation_J_per_m2": "The energy to part the interface into two relaxed slabs, with the film still strained.", "shortest_distance_across_A": "The shortest distance between an atom of the substrate and one of the film.", "interface_dipole_eV": "How far joining raises the film's levels against the substrate's, from where a common vacuum level puts them."}, "search": ["the learned potential PET-MAD, with D3's dispersion, relaxed 32 placings, and has a work of separation of 2.10 J/m² for this one", "Al₂O₃ ends, before relaxing and in one cell of its face, in Al, O₃ at 0.8 Å, Al at 1.7 Å, Al at 2.2 Å", "ScRh₃ ends, before relaxing and in one cell of its face, in ScRh₃, ScRh₃ at 2.2 Å"], "other_endings": [], "bonding": "shortest distance across 2.29 Å (Sc–O, the film's atom first); contacts within 1.17 times their covalent radii and 0.7 Å of both atoms' shortest: Sc–O 3.8 per nm² at 2.29–2.30 Å, Rh–O 3.8 per nm² at 2.40 Å, Rh–Al 11.5 per nm² at 2.52–2.53 Å, Sc–Al 3.8 per nm² at 2.73 Å", "structure": {"cell_A": [[9.498, 0.0, 0.0], [-4.749, 8.226, 0.0], [0.0, 0.0, 43.2]], "symbols": "Al O O O Al Al O O O Al Al O O O Al Al O O O Al Al O O O Al Al O O O Al Al O O O Al Al O O O Al Al O O O Al Al O O O Al Al O O O Al Al O O O Al Al O O O Al Al O O O Al Al O O O Al Al O O O Al Al O O O Al Al O O O Al Al O O O Al Al O O O Al Al O O O Al Al O O O Al Al O O O Al Al O O O Al Al O O O Al Al O O O Al Al O O O Al Al O O O Al Al O O O Al Al O O O Al Al O O O Al Al O O O Al Sc Rh Rh Rh Sc Rh Rh Rh Sc Rh Rh Rh Sc Rh Rh Rh Sc Rh Rh Rh Sc Rh Rh Rh Sc Rh Rh Rh Sc Rh Rh Rh Sc Rh Rh Rh Sc Rh Rh Rh Sc Rh Rh Rh Sc Rh Rh Rh Sc Rh Rh Rh Sc Rh Rh Rh Sc Rh Rh Rh Sc Rh Rh Rh Sc Rh Rh Rh Sc Rh Rh Rh", "substrate_atoms": 160, "positions_from_the_learned_potential_A": [[0.0, 2.74, 7.11], [0.8, 1.27, 7.3], [0.87, 4.17, 7.3], [3.07, 2.78, 7.3], [2.37, 1.37, 8.19], [7.12, 4.11, 8.45], [1.64, 0.09, 9.45], [3.85, 1.37, 9.45], [1.63, 2.65, 9.45], [0.0, 2.74, 10.33], [2.37, 1.37, 10.78], [0.73, 4.0, 11.63], [-1.45, 2.74, 11.63], [0.73, 1.48, 11.63], [2.37, 4.11, 12.47], [0.0, 2.74, 12.95], [1.65, 2.85, 13.79], [-0.92, 4.11, 13.79], [4.02, 1.26, 13.79], [2.37, 1.37, 14.63], [0.0, 0.0, 15.11], [3.1, 2.63, 15.95], [0.92, 1.37, 15.95], [3.1, 0.11, 15.95], [-0.0, 2.74, 16.78], [2.37, 1.37, 17.27], [-0.73, 1.48, 18.1], [1.45, 2.74, 18.1], [-0.73, 4.0, 18.1], [2.37, 4.11, 18.94], [-0.01, 2.74, 19.42], [0.74, 1.28, 20.26], [0.9, 4.1, 20.27], [3.09, 2.83, 20.3], [2.37, 1.37, 21.25], [-0.0, 0.0, 21.49], [1.56, 0.13, 22.36], [3.89, 1.33, 22.42], [1.61, 2.72, 22.54], [-0.13, 2.74, 22.87], [-2.37, 6.86, 7.11], [-1.57, 5.38, 7.3], [3.25, 0.06, 7.3], [0.7, 6.89, 7.3], [0.0, 5.48, 8.19], [4.75, 8.23, 8.45], [-0.74, 4.2, 9.45], [1.48, 5.48, 9.45], [-0.74, 6.76, 9.45], [-2.37, 6.85, 10.33], [-0.0, 5.48, 10.78], [-1.65, 8.11, 11.63], [-3.83, 6.85, 11.63], [-1.65, 5.6, 11.63], [-0.0, 8.23, 12.47], [-2.37, 6.85, 12.95], [-0.73, 6.97, 13.79], [-3.29, 8.23, 13.79], [1.65, 5.37, 13.79], [-0.0, 5.48, 14.63], [-2.37, 4.11, 15.11], [0.73, 6.74, 15.95], [-1.45, 5.48, 15.95], [0.73, 4.22, 15.95], [-2.37, 6.85, 16.78], [0.0, 5.48, 17.27], [-3.1, 5.6, 18.1], [-0.92, 6.85, 18.1], [-3.1, 8.11, 18.1], [0.0, 8.22, 18.94], [-2.37, 6.86, 19.42], [-1.65, 5.39, 20.27], [3.29, 0.02, 20.27], [0.74, 6.96, 20.27], [0.0, 5.49, 21.23], [7.1, 4.15, 21.54], [-0.82, 4.24, 22.37], [1.49, 5.4, 22.37], [-0.67, 6.82, 22.38], [-2.31, 6.97, 22.87], [4.75, 2.74, 7.11], [5.55, 1.27, 7.3], [5.62, 4.17, 7.3], [7.82, 2.78, 7.3], [7.12, 1.37, 8.19], [2.37, 4.11, 8.45], [6.39, 0.09, 9.45], [8.6, 1.37, 9.45], [6.38, 2.65, 9.45], [4.75, 2.74, 10.33], [7.12, 1.37, 10.78], [5.48, 4.0, 11.63], [3.29, 2.74, 11.63], [5.48, 1.48, 11.63], [7.12, 4.11, 12.47], [4.75, 2.74, 12.95], [6.4, 2.85, 13.79], [3.83, 4.11, 13.79], [8.77, 1.26, 13.79], [7.12, 1.37, 14.63], [4.75, 0.0, 15.11], [7.85, 2.63, 15.95], [5.67, 1.37, 15.95], [7.85, 0.11, 15.95], [4.75, 2.74, 16.78], [7.12, 1.37, 17.27], [4.02, 1.48, 18.1], [6.2, 2.74, 18.1], [4.02, 4.0, 18.1], [-2.37, 4.12, 18.94], [4.75, 2.74, 19.44], [5.51, 1.27, 20.3], [5.65, 4.14, 20.3], [7.84, 2.84, 20.27], [7.13, 1.37, 21.25], [4.79, 0.0, 21.54], [6.34, 0.04, 22.54], [8.61, 1.29, 22.36], [6.41, 2.71, 22.42], [4.75, 2.74, 23.01], [2.38, 6.86, 7.11], [3.18, 5.38, 7.3], [8.0, 0.06, 7.3], [5.45, 6.89, 7.3], [4.75, 5.48, 8.19], [0.0, 8.23, 8.45], [4.01, 4.2, 9.45], [6.23, 5.48, 9.45], [4.01, 6.76, 9.45], [2.37, 6.85, 10.33], [4.75, 5.48, 10.78], [3.1, 8.11, 11.63], [0.92, 6.85, 11.63], [3.1, 5.6, 11.63], [4.75, 8.23, 12.47], [2.37, 6.85, 12.95], [4.02, 6.97, 13.79], [1.45, 8.23, 13.79], [6.4, 5.37, 13.79], [4.75, 5.48, 14.63], [2.37, 4.11, 15.11], [5.48, 6.74, 15.95], [3.29, 5.48, 15.95], [5.48, 4.22, 15.95], [2.37, 6.85, 16.78], [4.75, 5.48, 17.27], [1.65, 5.6, 18.1], [3.83, 6.85, 18.1], [1.65, 8.11, 18.1], [9.5, 0.0, 18.93], [2.38, 6.85, 19.42], [3.12, 5.37, 20.27], [8.02, 0.01, 20.26], [5.49, 6.94, 20.26], [4.75, 5.49, 21.25], [2.36, 4.08, 21.54], [3.95, 4.19, 22.42], [6.3, 5.47, 22.54], [4.08, 6.81, 22.37], [2.44, 6.75, 22.87], [7.91, 2.74, 36.09], [5.53, 6.86, 36.0], [0.78, 1.37, 36.0], [3.17, 8.23, 36.0], [9.49, 0.0, 33.8], [7.13, 4.1, 33.84], [7.12, 1.38, 33.84], [-0.02, 2.74, 33.83], [6.33, 5.49, 31.59], [8.7, 1.37, 31.59], [-0.8, 4.12, 31.59], [1.58, 0.0, 31.59], [-1.58, 2.75, 29.34], [-3.95, 6.86, 29.34], [0.79, 1.37, 29.34], [3.16, 8.22, 29.34], [9.5, 0.0, 27.15], [7.12, 4.11, 27.11], [7.11, 1.38, 27.12], [0.03, 2.75, 27.06], [1.75, 2.73, 24.83], [-0.71, 1.38, 24.92], [-0.71, 4.11, 24.91], [6.46, 2.75, 24.87], [3.16, 5.48, 36.09], [5.53, 1.38, 36.0], [5.53, 4.11, 36.0], [3.17, 2.74, 36.0], [4.74, 2.75, 33.8], [2.38, 6.84, 33.84], [2.38, 4.13, 33.84], [4.73, 5.49, 33.83], [6.33, 0.0, 31.59], [3.95, 4.11, 31.59], [3.95, 6.86, 31.59], [6.33, 2.74, 31.59], [3.16, 5.49, 29.34], [5.53, 1.38, 29.32], [5.53, 4.11, 29.32], [3.17, 2.74, 29.32], [4.75, 2.75, 27.03], [2.36, 6.88, 27.06], [2.38, 4.11, 27.11], [4.75, 5.48, 27.11], [6.24, 5.35, 24.83], [3.89, 4.22, 24.86], [3.91, 6.92, 24.91], [1.55, 5.55, 24.91], [3.16, 0.0, 36.09], [0.79, 4.12, 36.0], [0.78, 6.85, 36.0], [-1.58, 5.48, 36.0], [-0.01, 5.49, 33.8], [2.38, 1.36, 33.84], [-2.37, 6.87, 33.84], [4.73, 0.0, 33.83], [1.58, 2.74, 31.59], [-0.79, 6.86, 31.59], [3.95, 1.37, 31.59], [1.58, 5.49, 31.59], [3.16, 0.0, 29.34], [0.79, 4.11, 29.34], [0.79, 6.85, 29.34], [-1.59, 5.49, 29.34], [-0.0, 5.49, 27.15], [2.38, 1.38, 27.11], [-2.39, 6.83, 27.06], [4.75, 0.01, 27.1], [6.26, 0.15, 24.83], [-0.83, 6.79, 24.9], [3.9, 1.26, 24.86], [-3.2, 8.16, 24.92]], "relaxed_positions_A": [[0.0, 2.74, 7.11], [0.8, 1.27, 7.3], [0.87, 4.17, 7.3], [3.07, 2.78, 7.3], [2.37, 1.37, 8.19], [7.12, 4.11, 8.45], [1.64, 0.09, 9.45], [3.85, 1.37, 9.45], [1.63, 2.65, 9.45], [0.0, 2.74, 10.33], [2.37, 1.37, 10.78], [0.73, 4.0, 11.63], [-1.45, 2.74, 11.63], [0.73, 1.48, 11.63], [2.37, 4.11, 12.47], [0.0, 2.74, 12.95], [1.65, 2.85, 13.79], [-0.92, 4.11, 13.79], [4.02, 1.26, 13.79], [2.37, 1.37, 14.63], [0.0, 0.0, 15.11], [3.1, 2.63, 15.95], [0.92, 1.37, 15.95], [3.1, 0.11, 15.95], [0.0, 2.74, 16.78], [2.37, 1.37, 17.27], [-0.73, 1.48, 18.1], [1.45, 2.74, 18.1], [-0.73, 4.0, 18.1], [2.37, 4.11, 18.94], [-0.01, 2.74, 19.42], [0.74, 1.28, 20.26], [0.9, 4.1, 20.27], [3.09, 2.82, 20.3], [2.37, 1.37, 21.26], [-0.0, 0.0, 21.5], [1.56, 0.13, 22.37], [3.89, 1.32, 22.43], [1.63, 2.72, 22.55], [-0.12, 2.74, 22.87], [-2.37, 6.86, 7.11], [-1.57, 5.38, 7.3], [3.25, 0.06, 7.3], [0.7, 6.89, 7.3], [0.0, 5.48, 8.19], [4.75, 8.23, 8.45], [-0.74, 4.2, 9.45], [1.48, 5.48, 9.45], [-0.74, 6.76, 9.45], [-2.37, 6.85, 10.33], [-0.0, 5.48, 10.78], [-1.65, 8.11, 11.63], [-3.83, 6.85, 11.63], [-1.65, 5.6, 11.63], [0.0, 8.23, 12.47], [-2.37, 6.85, 12.95], [-0.73, 6.97, 13.79], [-3.29, 8.23, 13.79], [1.65, 5.37, 13.79], [0.0, 5.48, 14.63], [-2.37, 4.11, 15.11], [0.73, 6.74, 15.95], [-1.45, 5.48, 15.95], [0.73, 4.22, 15.95], [-2.37, 6.85, 16.78], [0.0, 5.48, 17.27], [-3.1, 5.6, 18.1], [-0.92, 6.85, 18.1], [-3.1, 8.11, 18.1], [0.0, 8.22, 18.94], [-2.37, 6.86, 19.42], [-1.65, 5.39, 20.27], [3.29, 0.02, 20.27], [0.74, 6.96, 20.27], [0.0, 5.48, 21.24], [7.11, 4.14, 21.54], [-0.81, 4.23, 22.38], [1.49, 5.41, 22.38], [-0.68, 6.82, 22.38], [-2.32, 6.96, 22.87], [4.75, 2.74, 7.11], [5.55, 1.27, 7.3], [5.62, 4.17, 7.3], [7.82, 2.78, 7.3], [7.12, 1.37, 8.19], [2.37, 4.11, 8.45], [6.39, 0.09, 9.45], [8.6, 1.37, 9.45], [6.38, 2.65, 9.45], [4.75, 2.74, 10.33], [7.12, 1.37, 10.78], [5.48, 4.0, 11.63], [3.29, 2.74, 11.63], [5.48, 1.48, 11.63], [7.12, 4.11, 12.47], [4.75, 2.74, 12.95], [6.4, 2.85, 13.79], [3.83, 4.11, 13.79], [8.77, 1.26, 13.79], [7.12, 1.37, 14.63], [4.75, 0.0, 15.11], [7.85, 2.63, 15.95], [5.67, 1.37, 15.95], [7.85, 0.11, 15.95], [4.75, 2.74, 16.78], [7.12, 1.37, 17.27], [4.02, 1.48, 18.1], [6.2, 2.74, 18.1], [4.02, 4.0, 18.1], [-2.37, 4.12, 18.94], [4.75, 2.74, 19.44], [5.5, 1.27, 20.3], [5.65, 4.13, 20.3], [7.84, 2.84, 20.27], [7.13, 1.37, 21.25], [4.78, 0.0, 21.54], [6.33, 0.05, 22.55], [8.61, 1.29, 22.37], [6.41, 2.71, 22.42], [4.75, 2.74, 22.98], [2.38, 6.86, 7.11], [3.18, 5.38, 7.3], [8.0, 0.06, 7.3], [5.45, 6.89, 7.3], [4.75, 5.48, 8.19], [0.0, 8.23, 8.45], [4.01, 4.2, 9.45], [6.23, 5.48, 9.45], [4.01, 6.76, 9.45], [2.37, 6.85, 10.33], [4.75, 5.48, 10.78], [3.1, 8.11, 11.63], [0.92, 6.85, 11.63], [3.1, 5.6, 11.63], [4.75, 8.23, 12.47], [2.37, 6.85, 12.95], [4.02, 6.97, 13.79], [1.45, 8.23, 13.79], [6.4, 5.37, 13.79], [4.75, 5.48, 14.63], [2.37, 4.11, 15.11], [5.48, 6.74, 15.95], [3.29, 5.48, 15.95], [5.48, 4.22, 15.95], [2.37, 6.85, 16.78], [4.75, 5.48, 17.27], [1.65, 5.6, 18.1], [3.83, 6.85, 18.1], [1.65, 8.11, 18.1], [9.5, -0.0, 18.93], [2.38, 6.85, 19.42], [3.12, 5.37, 20.27], [8.02, 0.0, 20.26], [5.49, 6.94, 20.26], [4.74, 5.49, 21.25], [2.36, 4.09, 21.54], [3.95, 4.2, 22.42], [6.29, 5.46, 22.55], [4.08, 6.81, 22.37], [2.43, 6.75, 22.87], [7.92, 2.75, 36.08], [5.54, 6.87, 35.99], [0.79, 1.37, 35.99], [3.18, 8.23, 35.99], [9.5, 0.01, 33.79], [7.13, 4.1, 33.83], [7.13, 1.39, 33.83], [-0.01, 2.75, 33.83], [6.33, 5.49, 31.58], [8.71, 1.38, 31.58], [-0.79, 4.12, 31.58], [1.59, 0.01, 31.58], [-1.57, 2.75, 29.34], [-3.96, 6.86, 29.33], [0.8, 1.38, 29.33], [3.17, 8.24, 29.33], [9.5, -0.0, 27.15], [7.12, 4.11, 27.09], [7.12, 1.37, 27.1], [0.03, 2.74, 27.06], [1.77, 2.72, 24.84], [-0.7, 1.37, 24.92], [-0.7, 4.12, 24.91], [6.48, 2.74, 24.82], [3.17, 5.49, 36.08], [5.54, 1.38, 35.99], [5.54, 4.11, 35.99], [3.18, 2.75, 35.99], [4.75, 2.75, 33.79], [2.38, 6.85, 33.83], [2.38, 4.13, 33.83], [4.74, 5.49, 33.83], [6.33, 0.01, 31.58], [3.96, 4.12, 31.58], [3.96, 6.86, 31.58], [6.33, 2.75, 31.58], [3.16, 5.5, 29.34], [5.53, 1.4, 29.3], [5.54, 4.11, 29.3], [3.19, 2.75, 29.3], [4.75, 2.75, 26.99], [2.35, 6.88, 27.06], [2.38, 4.11, 27.1], [4.75, 5.48, 27.1], [6.22, 5.31, 24.83], [3.88, 4.24, 24.82], [3.91, 6.94, 24.92], [1.54, 5.56, 24.91], [3.17, 0.01, 36.08], [0.79, 4.13, 35.99], [0.79, 6.85, 35.99], [-1.57, 5.49, 35.99], [-0.0, 5.49, 33.79], [2.38, 1.36, 33.83], [-2.37, 6.87, 33.83], [4.74, 0.01, 33.83], [1.59, 2.75, 31.58], [-0.79, 6.86, 31.58], [3.96, 1.38, 31.58], [1.59, 5.49, 31.58], [3.16, -0.01, 29.33], [0.79, 4.13, 29.33], [0.79, 6.86, 29.33], [-1.58, 5.49, 29.33], [-0.0, 5.48, 27.15], [2.38, 1.37, 27.11], [-2.39, 6.82, 27.06], [4.75, 0.0, 27.1], [6.24, 0.17, 24.84], [-0.83, 6.78, 24.91], [3.89, 1.25, 24.82], [-3.21, 8.15, 24.92]], "largest_force_eV_per_A": 0.044}, "run_times": ["structure search with the learned potential PET-MAD and D3 (232 atoms): 519 s on 16 vCPUs (Intel Xeon).", "r²SCAN+rVV10 potentials and edges of a bulk crystal in our DFT code (10 atoms): 8 s on 16 vCPUs (AMD EPYC).", "HSE06 band edges of a bulk crystal in our DFT code (10 atoms): 20 s on 16 vCPUs (Intel Xeon).", "r²SCAN+rVV10 relaxation of a slab in our DFT code, 3 runs (72 to 232 atoms): 59 to 1,031 s each on 16 vCPUs (AMD EPYC, Intel Xeon).", "r²SCAN+rVV10 single point of a slab in our DFT code (232 atoms): 691 s on 60 vCPUs (Intel Xeon).", "r²SCAN+rVV10 single point of a slab in our DFT code, 2 runs (72 to 160 atoms): 38 to 178 s each on 16 vCPUs (AMD EPYC, Intel Xeon)."]}